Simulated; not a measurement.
{"property": "energy of slip along a plane", "host": "Au", "host_structure": "fcc", "slip": "slip by 1/6[1 1 -2] on (1 1 1)", "condition": "+3% of normal strain", "series": ["The slip by 1/6[1 1 -2] on (1 1 1) in fcc Au, by normal strain"], "definition": "It's the generalised stacking-fault energy: the excess over the perfect crystal, for each unit of area, as the crystal above a plane slips on that below. Its highest value is the unstable fault energy, and isn't a dislocation's Peierls barrier. On the straight path the atoms and the cell relax only along the normal. No atom relaxes along the vector, and the plane keeps its smallest cell, so a lower route may exist. The strain lies along the normal, with the plane's lattice held. Every functional's energy is at r²SCAN's constant normal stress, and counts the work done against that, which is most of the strain's effect, so their agreement on it says little.", "method": "r²SCAN, with plane waves and PAW, in a leaning periodic cell of 9 atoms with no vacuum, and one slip plane in its 22 Å. The learned potential PET-MAD mapped 77 shifts, up to 0.6 Å to either side of the straight path, in the unstrained neutral crystal. It found no route over 4% lower, and r²SCAN's top fell by under 2% when it was shaken and freed sideways. The plane waves faded out smoothly about a cutoff of 420 eV, with Gaussian smearing of 0.2 eV, and energies are taken to zero width. It was relaxed on 16×16×2 k-points, and its energy is on 29×29×4. The DFT code's search for lower electronic states ran on each final structure, and included magnetic ones. PBEsol, RPBE and LDA repeated the highest points and the end as single points on r²SCAN's structures, at 330, 330 and 330 eV. The structures were scaled by 0.990 for PBEsol, 1.018 for RPBE and 0.981 for LDA, which brings the pure host to that functional's own volume. There is no spin–orbit coupling, and no vibration or temperature. Neighbours are listed out to 3.56 Å, or to 1.22 times the nearest one's distance if that is more.", "known_errors": "The energy of slip hasn't been checked against measurements. Cells half as long again moved six curves' tops by 0.3% on average. A search on a wider grid, with about four times the points, found no lower unbroken path for any of 20 curves drawn at random. The effect of strain or of carriers hasn't been checked against measurements.", "geometry_r2SCAN": {"vector_in_the_printed_cells_ang": [1.458, 0.842, 0.0], "its_length_ang": 1.684, "gap_between_the_atomic_planes_ang": 2.453}, "straight_path": {"highest_energy_mJ_per_m2": {"r2SCAN": 33.7, "PBEsol": 51.9, "RPBE": 23.8, "LDA": 53.8}, "agreement": "The methods agree on the sign. They span 30, or 74% of their mean size.", "its_share_of_the_vector": 0.55, "steepest_slope_r2SCAN_GPa": 0.62, "curve_r2SCAN": {"share_of_the_vector": [0.1, 0.2, 0.3, 0.4, 0.5, 0.55, 0.6, 0.7, 0.8, 0.9, 1.0], "energy_mJ_per_m2": [5.2, 15.4, 24.4, 30.5, 33.4, 33.7, 33.3, 30.0, 23.3, 15.2, 12.7], "restoring_stress_GPa": [0.55, 0.62, 0.46, 0.26, 0.08, -0.01, -0.1, -0.3, -0.45, -0.42, 0.0], "expansion_along_the_normal_ang": [0.01, 0.03, 0.06, 0.07, 0.08, 0.08, 0.08, 0.06, 0.05, 0.03, 0.02], "shortest_distance_across_the_plane_ang": ["Au–Au 2.94", "Au–Au 2.92", "Au–Au 2.91", "Au–Au 2.91", "Au–Au 2.91", "Au–Au 2.91", "Au–Au 2.92", "Au–Au 2.92", "Au–Au 2.94", "Au–Au 2.96", "Au–Au 2.99"]}, "at_the_highest_point_r2SCAN": {"on_the_coarser_mesh_mJ_per_m2": 37.6, "nearest_inequivalent_atoms": [{"element": "Au", "height_ang": -3.72, "neighbours_ang": "6 Au at 2.916, 3 Au at 2.975, 3 Au at 2.982", "bader_charge_e": 0.0}, {"element": "Au", "height_ang": -1.26, "neighbours_ang": "8 Au at 2.915, 3 Au at 2.982, 1 Au at 3.509", "bader_charge_e": 0.0}], "cell_ang": [[2.916, 0.0, 0.0], [1.458, 2.526, 0.0], [0.802, 0.463, 22.151]], "atoms_ang": ["Au 1.458 0.842 1.182", "Au 2.916 1.684 3.633", "Au 4.375 2.526 6.086", "Au 1.458 0.842 8.547", "Au 3.718 2.147 11.067", "Au 0.802 0.463 13.527", "Au 2.260 1.305 15.980", "Au 3.718 2.147 18.431", "Au 0.802 0.463 20.882"]}}, "energy_at_the_straight_path's_end_mJ_per_m2": {"r2SCAN": 12.7, "PBEsol": 14.2, "RPBE": 8.9}, "perfect_crystal_r2SCAN": {"space_group": "Fm-3m (225)", "unstrained_cell_to_which_the_indices_refer": {"a_ang": 4.124, "b_ang": 4.124, "c_ang": 4.124, "alpha": 90.0, "beta": 90.0, "gamma": 90.0}, "bulk_modulus_at_fixed_shape_and_sites_GPa": 154, "stress_xx_yy_zz_GPa_tension_positive": [3.7, 3.7, 4.7], "atoms": [{"element": "Au", "neighbours_ang": "6 Au at 2.916, 6 Au at 2.975", "bader_charge_e": 0.0}]}, "run_times": ["r²SCAN relaxation of the perfect crystal, in the DFT code (1 atoms): 12 s on 8 vCPUs (AMD EPYC).", "a search of paths of slip on the learned potential PET-MAD (5 atoms): 28 s on 16 vCPUs (Intel Xeon).", "r²SCAN single points of the perfect crystal, in the DFT code (9 atoms): 61 s on 8 vCPUs (AMD EPYC).", "r²SCAN relaxations and single points along a slip, in the DFT code, 2 runs (9 atoms): 324 to 2,340 s each on 16 vCPUs (Intel Xeon).", "r²SCAN relaxations and single points along a slip, in the DFT code, in which at least one calculation stopped for want of memory (9 atoms): 1,134 s on 16 vCPUs (Intel Xeon).", "PBEsol search for the perfect crystal's volume, in the DFT code (1 atoms): 5 s on 8 vCPUs (AMD EPYC).", "PBEsol single points on r²SCAN's structures, in the DFT code (9 atoms): 161 s on 16 vCPUs (Intel Xeon).", "RPBE search for the perfect crystal's volume, in the DFT code (1 atoms): 5 s on 8 vCPUs (AMD EPYC).", "RPBE single points on r²SCAN's structures, in the DFT code (9 atoms): 272 s on 16 vCPUs (Intel Xeon).", "LDA search for the perfect crystal's volume, in the DFT code (1 atoms): 4 s on 8 vCPUs (AMD EPYC).", "LDA single points on r²SCAN's structures, in the DFT code (9 atoms): 265 s on 16 vCPUs (Intel Xeon)."]}